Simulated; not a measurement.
{"series": "Paramagnetic pairs with Nb on a site of Hf in monoclinic HfO₂, at the charge +2", "what_changes": "its partner (a small v is a vacancy)", "about": "These values are gathered from the members' own records, and the series may have further members that aren't given here. A pair of members is compared in the methods that have both. The methods disagree on it if two put it in opposite orders, each by more than any stated margin, and it's otherwise too close to tell if one is within that margin. Signs are counted likewise. A percentage is null where the mean size is within the margin. Agreement between methods doesn't show that they're right.", "quantities": [{"quantity": "the principal hyperfine coupling of ¹⁷⁷Hf, for the shell and along the axis where it's largest in HSE06, in MHz", "methods_and_checks": ["These are calculated by DFT in VASP, in HSE06, a dielectric-dependent PBE0, r²SCAN and PBEsol, all at HSE06's static structure, with no spin–orbit coupling. Even in the hybrids, a small isotropic part can be off by tens of per cent or more for that reason, as each record's tests on radicals show. Each cell has one k-point. For the same spin density a coupling goes as 1/S. Against measured couplings, HSE06's median error in size was 7% for nuclei other than transition-metal guests' own, which passed our check, and 39% for those, which missed it: d³ and d⁵ ions were too small, and the d⁷ and d⁸ ions of Co, Ni and Cu too large."], "members": [{"member": "C_O, S = 1/2", "note": "on site 2 of O's 2 kinds (3 Hf at a mean 2.08 Å in the crystal); the PAW file's error in its metal's a is large", "HSE06": 33.8, "DD-PBE0": 34.1, "r²SCAN": 33.5, "PBEsol": 36.9}, {"member": "La_Hf, S = 1", "HSE06": -13.6, "DD-PBE0": -13.0, "r²SCAN": -11.7, "PBEsol": -9.24}, {"member": "v_O, S = 1/2", "note": "on site 2 of O's 2 kinds (3 Hf at a mean 2.08 Å in the crystal); the PAW file's error in its metal's a is large", "HSE06": 22.3, "DD-PBE0": 25.5, "r²SCAN": 35.4}]}, {"quantity": "the principal hyperfine coupling of ¹⁷O, for the shell and along the axis where it's largest in HSE06, in MHz", "methods_and_checks": ["These are calculated by DFT in VASP, in HSE06, a dielectric-dependent PBE0, r²SCAN and PBEsol, all at HSE06's static structure, with no spin–orbit coupling. Even in the hybrids, a small isotropic part can be off by tens of per cent or more for that reason, as each record's tests on radicals show. Each cell has one k-point. For the same spin density a coupling goes as 1/S. Against measured couplings, HSE06's median error in size was 7% for nuclei other than transition-metal guests' own, which passed our check, and 39% for those, which missed it: d³ and d⁵ ions were too small, and the d⁷ and d⁸ ions of Co, Ni and Cu too large."], "members": [{"member": "C_O, S = 1/2", "note": "on site 2 of O's 2 kinds (3 Hf at a mean 2.08 Å in the crystal); the PAW file's error in its metal's a is large", "HSE06": -35.6, "DD-PBE0": -35.1, "r²SCAN": -44.3, "PBEsol": -30.2}, {"member": "La_Hf, S = 1", "HSE06": -143.0, "DD-PBE0": -139.0, "r²SCAN": -144.0, "PBEsol": -82.7}, {"member": "v_O, S = 1/2", "note": "on site 2 of O's 2 kinds (3 Hf at a mean 2.08 Å in the crystal); the PAW file's error in its metal's a is large", "HSE06": -16.8, "DD-PBE0": -16.9, "r²SCAN": -22.7, "PBEsol": -15.9}], "agreement": {"margin": 1.0, "all methods": {"on_each_member's_sign": {"agree": 3, "disagree": 0}, "on_each_pair's_order": {"agree": 3, "disagree": 0}}, "DD-PBE0 against HSE06": {"on_each_member's_sign": {"agree": 3, "disagree": 0}, "on_each_pair's_order": {"agree": 3, "disagree": 0}, "mean_difference": 1.47, "mean_absolute_difference_as_percent_of_the_mean_size": 2.4, "mean_absolute_difference_in_changes_between_members_as_percent_of_their_mean_size": 3.2}, "r²SCAN against HSE06": {"on_each_member's_sign": {"agree": 3, "disagree": 0}, "on_each_pair's_order": {"agree": 3, "disagree": 0}, "mean_difference": -5.2, "mean_absolute_difference_as_percent_of_the_mean_size": 8.0, "mean_absolute_difference_in_changes_between_members_as_percent_of_their_mean_size": 6.1}, "PBEsol against HSE06": {"on_each_member's_sign": {"agree": 3, "disagree": 0}, "on_each_pair's_order": {"agree": 3, "disagree": 0}, "mean_difference": 22.2, "mean_absolute_difference_as_percent_of_the_mean_size": 34.1, "mean_absolute_difference_in_changes_between_members_as_percent_of_their_mean_size": 47.1}}}]}